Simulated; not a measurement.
{"property": "nucleation of a metal on a surface: a small cluster, flat against heaped", "metal": "Pd", "atoms": 6, "substrate": "Ir(111)", "series": ["Pd clusters on Ir(111), by the number of atoms", "Clusters of 6 atoms on Ir(111), by the metal", "Clusters of 6 Pd atoms, by the substrate"], "slab": "The slab was cut from the bulk crystal, and its lowest 32 atoms are held. Its cell has 64 atoms.", "method": "Plane-wave PAW DFT, with a dipole correction, a 3×3 k-mesh and 0.15 eV of Gaussian smearing, from which the energies are extrapolated to none. r²SCAN+rVV10 (cutoff 570 eV) chose the structures. RPBE (420 eV) and PBEsol (420 eV) relaxed those again wherever they give a value, with no wider search. Each of these has its own lattice constant. In the DFT code each final energy had a search for lower electronic states with collinear spins, which doesn't try every magnetic order. There is no spin–orbit, zero-point or thermal term, and no vibrations were calculated. The free atom is in each method's lowest state, which needn't be the real atom's.", "search": "The learned potentials PET-MAD-S v1.6.0 and PET-OMat-S v1.0.0 (with D3) relaxed 240 random, grown and altered starts, and any that split or came within 4.3 Å of its periodic image was dropped. r²SCAN+rVV10 at 450 eV on a 2×2 k-mesh shifted off Γ began to relax 22 of their low structures, and went on with 8, of which 2 had the full settings. A potential also chose some of the relaxations' steps, but every structure here ends on DFT's own forces (at most 0.06 eV/Å, or 0.08 in the other relaxed methods).", "definitions": "A cluster is heaped if an atom sits on top of others, or stands over 1.2 Å above one and clearly further from the slab, so an upright one counts. Any other is called flat, and can be tilted, puckered or even three-dimensional. Either may be a saddle. One under which a bond of the slab has parted counts apart, as reacted. Reactions, alloying and defects weren't searched for. But for their difference, the energies are of the lower of flat and heaped, and a positive binding is a gain.", "known_errors": "This method missed our own marks against measurements. In r²SCAN+rVV10, dimers' binding on metals had a median error of 47% (0.09 eV; always guessing the measured median gives 34%), too strong in 6 of 14, with the right sign in 10 of 11 changes over 0.1 eV. Lone atoms' binding, nearly all on metals, had a median error of 26% (0.53 eV; always guessing the measured median gives 15%), too strong in 21 of 26, with the right sign in 48 of 62 changes over 0.1 eV. Whether the flat cluster of six is the lower gave the observed wetting in 50 of 59 pairs, and wrongly said 'wets' in 9 and 'does not wet' in 0, while guessing that metals alone are wetted gets 50. No nitride, silica or passivated face was among these. A search of twice the effort from another seed, on 25 random pairs of this sort, ended over 0.1 eV lower for 8 of 129 structures and as much higher for 1 (by at most 1.2 eV, or 11% of that one's binding against free atoms). It found 6 forms that the first hadn't, and missed 3. With a denser mesh (and a metal one layer thicker) or a wider sheet, the binding per atom of 12 clusters of four against free atoms moved by at most 0.09 eV (2%). Heaped less flat moved by at most 0.11 eV (10% of its mean size), but for one case whose new search missed the lowest heap, by 2.0 eV.", "doubts": ["Bulk Pd is magnetic in r²SCAN+rVV10 and RPBE, which the real metal isn't.", "Some of these results are doubtful; see the notes after them."], "energies_eV": {"heaped less flat, for the whole cluster (positive if flat is lower)": {"r²SCAN+rVV10": 1.19, "RPBE": 1.01, "PBEsol": 1.23}, "binding per atom, against lone adatoms": {"r²SCAN+rVV10": 0.31, "RPBE": 0.18, "PBEsol": 0.35}, "binding of the last atom, against a lone adatom": {"r²SCAN+rVV10": 0.5, "RPBE": 0.31, "PBEsol": 0.55}, "energy per atom over the bulk metal": {"r²SCAN+rVV10": 0.12, "RPBE": -0.03, "PBEsol": 0.13}, "binding per atom, against free atoms": {"r²SCAN+rVV10": 4.32, "RPBE": 3.12, "PBEsol": 4.32}, "binding against two clusters, of 4 and 2 atoms": {"r²SCAN+rVV10": 0.78, "RPBE": 0.49, "PBEsol": 0.86}, "binding against two clusters, of 3 and 3 atoms": {"r²SCAN+rVV10": 0.78, "RPBE": 0.47, "PBEsol": 0.84}}, "agreement_on_the_sign": {"heaped less flat, for the whole cluster (positive if flat is lower)": "all 3 methods agree", "binding per atom, against lone adatoms": "all 3 methods agree"}, "structures_in_r²SCAN+rVV10": {"surface_cell_ang": [[10.84, 0.0], [5.42, 9.39]], "flat": {"shape": "planar", "raised_atoms": 0, "distances_between_neighbours_ang": [2.74, 2.74, 2.74, 2.74, 2.74, 2.74, 2.76, 2.76, 2.76], "each_atom's_nearest_in_the_slab_ang": ["Ir 2.69, Ir 2.69, Ir 2.69", "Ir 2.69, Ir 2.69, Ir 2.69", "Ir 2.63, Ir 2.63, Ir 2.63", "Ir 2.69, Ir 2.69, Ir 2.69", "Ir 2.63, Ir 2.63, Ir 2.63", "Ir 2.63, Ir 2.63, Ir 2.63"], "heights_over_the_clean_slab's_highest_atom_but_H_ang": [2.2, 2.19, 2.12, 2.2, 2.12, 2.12], "largest_move_of_a_slab_atom_but_H_ang": 0.05, "bader_charge_e": -0.09, "atoms'_Hirshfeld_moments_muB": [0.0, 0.0, 0.0, 0.0, 0.0, 0.0], "moment_of_the_cell_muB": 0.0, "work_function_eV": 4.48, "binding_within_the_cluster_lifted_off_and_frozen_eV": 9.72, "binding_of_that_frozen_cluster_to_the_slab_eV": 16.21, "distance_to_its_periodic_image_ang": 5.4, "atoms_from_its_middle_ang": ["Pd 0.00 -1.60 0.04", "Pd 1.38 0.80 0.04", "Pd 2.73 -1.58 -0.04", "Pd -1.38 0.80 0.04", "Pd 0.00 3.16 -0.04", "Pd -2.73 -1.58 -0.04"], "nearest_slab_atoms_ang": ["Ir -4.09 -2.36 -2.15", "Ir -1.39 2.38 -2.13", "Ir 4.09 -2.36 -2.15", "Ir 1.36 -2.39 -2.13", "Ir 0.00 4.72 -2.15", "Ir -2.76 0.02 -2.13", "Ir 2.75 0.01 -2.13", "Ir -1.36 -2.39 -2.13", "Ir 1.39 2.38 -2.13", "Ir 0.00 0.00 -2.12"]}, "heaped": {"shape": "three-dimensional", "raised_atoms": 1, "distances_between_neighbours_ang": [2.57, 2.64, 2.64, 2.71, 2.73, 2.73, 2.83, 2.84, 2.91, 2.91], "each_atom's_nearest_in_the_slab_ang": ["Ir 2.60, Ir 2.66, Ir 2.67", "Ir 2.60, Ir 2.66, Ir 2.67", "Ir 2.55, Ir 2.69, Ir 2.77", "Ir 2.62, Ir 2.63, Ir 2.63", "Ir 2.55, Ir 2.69, Ir 2.77", "Ir 3.54"], "heights_over_the_clean_slab's_highest_atom_but_H_ang": [2.14, 2.14, 2.16, 2.09, 2.16, 3.43], "largest_move_of_a_slab_atom_but_H_ang": 0.06, "bader_charge_e": -0.04, "atoms'_Hirshfeld_moments_muB": [0.0, 0.0, 0.0, 0.0, 0.0, 0.0], "moment_of_the_cell_muB": 0.0, "work_function_eV": 4.63, "binding_within_the_cluster_lifted_off_and_frozen_eV": 11.03, "binding_of_that_frozen_cluster_to_the_slab_eV": 13.71, "distance_to_its_periodic_image_ang": 5.9, "atoms_from_its_middle_ang": ["Pd 0.90 -2.08 -0.21", "Pd 2.25 0.26 -0.21", "Pd 0.64 2.47 -0.19", "Pd -1.94 1.12 -0.26", "Pd -1.81 -1.79 -0.19", "Pd -0.04 0.02 1.07"], "nearest_slab_atoms_ang": ["Ir -0.57 1.89 -2.37", "Ir -1.93 -0.45 -2.37", "Ir 3.56 -0.48 -2.34", "Ir 2.20 -2.85 -2.34", "Ir -3.31 1.91 -2.35", "Ir 0.82 -0.48 -2.33", "Ir -0.55 -2.85 -2.32", "Ir 2.19 1.90 -2.32", "Ir -3.27 -2.82 -2.31", "Ir 0.81 4.24 -2.31"]}}, "lone_adatom": {"binding_against_the_free_atom_eV": {"r²SCAN+rVV10": 4.01, "RPBE": 2.94, "PBEsol": 3.97}, "in_r²SCAN+rVV10": {"each_atom's_nearest_in_the_slab_ang": ["Ir 2.60, Ir 2.60, Ir 2.60"], "heights_over_the_clean_slab's_highest_atom_but_H_ang": [2.07], "largest_move_of_a_slab_atom_but_H_ang": 0.03, "bader_charge_e": 0.06, "atoms'_Hirshfeld_moments_muB": [0.0], "moment_of_the_cell_muB": 0.0, "work_function_eV": 5.04}}, "free_atom's_unpaired_electrons": {"r²SCAN+rVV10": 0.0, "RPBE": 0.0, "PBEsol": 0.0}, "bulk_metal_cohesive_energy_eV": {"r²SCAN+rVV10": 4.44, "RPBE": 3.09, "PBEsol": 4.44}, "clean_slab_in_r²SCAN+rVV10": {"work_function_eV": 5.57}, "other_runs": "Those of the lone adatom, the clean slab and the other references are in this pair's record of two atoms, and each smaller cluster's in its own.", "notes_on_the_results": {"doubts": ["With 6 Pd a learned potential gave a lower structure that came too near its periodic image, such as an endless chain, so a larger cell may hold a lower and longer shape."]}, "run_times": ["search for a cluster's structures on the learned potential PET-MAD-S v1.6.0 (70 atoms): 564 s on 8 vCPUs (AMD EPYC).", "search for a cluster's structures on the learned potential PET-OMat-S v1.0.0 (70 atoms): 329 s on 8 vCPUs (AMD EPYC).", "r²SCAN+rVV10 points of a first look at a cluster (first steps chosen on PET-MAD-S v1.6.0, corrected to them), in the DFT code, 14 runs (70 atoms): 17 to 23 s each on one H100.", "r²SCAN+rVV10 points of a first look at a cluster (first steps chosen on PET-OMat-S v1.0.0, corrected to them), in the DFT code, 8 runs (70 atoms): 16 s each on one H100.", "r²SCAN+rVV10 points that relax a cluster, with the search for lower states (first steps chosen on PET-MAD-S v1.6.0, corrected to them), in the DFT code, 2 runs (70 atoms): 68 to 69 s each on one H100.", "RPBE points that relax a cluster, with the search for lower states (first steps chosen on PET-MAD-S v1.6.0, corrected to them), in the DFT code, 2 runs (70 atoms): 29 to 46 s each on one H100.", "PBEsol points that relax a cluster, with the search for lower states (first steps chosen on PET-MAD-S v1.6.0, corrected to them), in the DFT code, 2 runs (70 atoms): 29 to 31 s each on one H100.", "r²SCAN+rVV10 single points of a cluster lifted off its slab, with the search for lower states, in the DFT code, 2 runs (6 atoms): 13 to 17 s each on one H100."]}